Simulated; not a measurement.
{"title": "B dissolved in Mo₃Si, between its sites and at its vacancies", "series": ["B in silicides, at vacancies", "B in silicides, between the sites", "Light impurities in Mo₃Si, at Mo vacancies", "Light impurities in Mo₃Si, at Si vacancies", "Light impurities in Mo₃Si, between the sites"], "method": "Plane-wave PAW DFT in VASP 6.6.1, in a neutral periodic cell of the ideal crystal, of fixed size, with no spin–orbit coupling. The supercells have no spin, though PBEsol tested the guest's main structures for a moment. The learned potentials PET-MAD-S 1.6 and PET-OMat-S 1.0 proposed structures and shaped the optimiser's steps, and give none of the values. r²SCAN relaxed them with quicker settings: a coarse 2×2×2 k-mesh, a smearing of 0.2 eV, a cutoff of 400 eV, and softer PAW datasets, some with fewer semicore shells. Those also gave the guest's force constants, by central differences with the host held still. Its final energies are single points at 500 eV, with the recommended or harder datasets, on a 4×4×4 mesh in the coarse mesh's density (Harris's energy), extrapolated from a smearing of 0.1 eV to none. For those each structure was given any symmetry that it had within 0.1 Å, and stretched to those datasets' lattice, which was relaxed at 800 eV. r²SCAN+rVV10, PBEsol and RPBE gave single points at those structures on the coarse mesh, stretched to each one's own lattice (for r²SCAN+rVV10 only to first order, by the pressure), and take r²SCAN's correction for the mesh and its force constants. Each relaxed its own gases and elements.", "search": "Each potential relaxed the guest from starts all over the crystal and within 2.8 Å of each vacancy, and shook the lowest forms. Forms with a neighbour of another element in the vacancy, and the guest at that neighbour's site, were also sought. r²SCAN screened the unlike low ones by single points, and relaxed the likeliest. A lower form can be missed, and the guest meets no other defect or guest. Twenty random cases were searched again, harder and from another seed but with the same potentials. They gave no lower interstitial, and one trap that was 0.04 eV lower. ", "definitions": "A solution energy is that of putting one guest atom in the crystal, in the lowest form found, and is positive where that costs energy. It's static unless it has the zero-point energies, of the guest and the gas alone. At a vacancy the guest may take the empty site or lie beside it, and the removed atom joins its own pure element (body-centred cubic Mo; diamond-cubic Si), so those energies are lower in a crystal that is poor in that element, and the sites are not for one equilibrium. A binding energy is that gained when an interstitial guest meets a vacancy that is already there. A solubility is the guests per host atom in equilibrium with 1 bar of each named gas, for an ideal gas and guests that don't meet. Above about −2 it only says how far the guest's activity must fall for the solution to be dilute, and any compound that the guest forms with the host would cap it. Values at a temperature count the guest's own harmonic vibrations and its equivalent places, but not the host's vibrations, expansion, melting or changes of phase, which can be worth a decade or two. A relaxation volume is the defect's swelling of the crystal at a fixed shape: the rise in the cell's pressure times its volume, over the bulk modulus for an even scaling of the perfect crystal. A free crystal's can differ much where the crystal is anisotropic or its atoms shift under pressure, and a small one even in sign. The strain energy is roughly what the even swelling would release, and hasn't been taken off.", "known_errors": "We found no sound measurement for this sort of guest and host, so these values are unchecked. In tests, a still finer mesh moved solution and binding energies by up to 0.07 eV (6%) in eight cases, harder datasets at 600 eV by up to 0.04 eV (1%) in six, and a self-consistent density moved five solution energies by up to 0.03 eV (1%). Seventeen metals' vacancies were within 3% of a second program's. The fine mesh's own correction can be 0.6 eV (20 to 60%), so the other methods, which borrow it, aren't wholly independent. The cell's size wasn't tested. Relaxation volumes come from the coarse mesh, and were up to 12% off for five interstitials, and probably about 20% for copper's vacancy, though one doubtful test gave 50%.", "host": {"name": "Mo₃Si", "structure": "Cr₃Si type (A15)", "space_group": "Pm-3n (223)", "r²SCAN lattice constants, Å": [4.89, 4.89, 4.89], "r²SCAN bulk modulus, under a uniform stretch with no relaxation, GPa": 265, "supercell": "128 sites, about 14 Å or more from their images", "formation energy, eV per atom": {"r²SCAN": -0.33, "r²SCAN+rVV10": -0.34, "PBEsol": -0.37, "RPBE": -0.31}, "r²SCAN mean Bader charges, e": {"Mo": 0.2, "Si": -0.61}}, "forms": {"as an interstitial": {"solution energy, eV": {"from α-rhombohedral B": {"static": {"r²SCAN": 3.44, "r²SCAN+rVV10": 3.49, "PBEsol": 3.4, "RPBE": 3.15}}, "from B₂H₆, leaving H₂": {"static": {"r²SCAN": 3.57, "r²SCAN+rVV10": 3.52, "PBEsol": 3.45, "RPBE": 3.29}, "with zero-point energies": {"r²SCAN": 3.24, "r²SCAN+rVV10": 3.2, "PBEsol": 3.13, "RPBE": 2.98}}}, "agreement": "r²SCAN, r²SCAN+rVV10, PBEsol and RPBE put the static solution energy from α-rhombohedral B from 3.15 to 3.49 eV, a spread of 10% of r²SCAN's value.", "log₁₀ of the solubility in this form": {"under B₂H₆ and H₂": {"100 °C": {"r²SCAN": -39.8, "r²SCAN+rVV10": -39.3, "PBEsol": -38.3, "RPBE": -36.3}, "400 °C": {"r²SCAN": -19.4, "r²SCAN+rVV10": -19.1, "PBEsol": -18.6, "RPBE": -17.5}, "800 °C": {"r²SCAN": -9.9, "r²SCAN+rVV10": -9.6, "PBEsol": -9.3, "RPBE": -8.7}}}, "r²SCAN's lowest form": {"form": "The guest lies 1.23 Å from the nearest site, which is one of Si.", "guest's nearest atoms' distances, Å": {"Si": [1.82], "Mo": [1.94, 2.34, 2.34, 2.34]}, "guest's Bader charge, e": -1.4, "guest's Bader volume, Å³": 9.9, "quanta of the guest's vibrations, meV": [44, 59, 128], "relaxation volume, Å³": 10.9, "strain energy of the fixed cell, eV": 0.05, "atoms around the guest (x y z from it, Å)": "Si -1.49 0.00 1.05; Mo 1.81 0.00 -0.71; Mo -0.98 1.22 -1.74; Mo -0.98 -1.22 -1.74; Mo 1.41 0.00 1.87; Mo 0.17 2.32 0.68; Mo 0.17 -2.32 0.68; Si 1.47 2.46 -1.78; Si 1.47 -2.46 -1.78; Mo 1.48 0.00 -3.08; Mo -2.29 -2.48 0.71; Mo -2.29 2.48 0.71"}, "other low forms": [{"static energy over that form, eV": {"r²SCAN": 0.08, "r²SCAN+rVV10": 0.07, "PBEsol": 0.03, "RPBE": 0.08}, "in r²SCAN": {"form": "The guest lies 1.51 Å from the nearest site, which is one of Mo.", "guest's nearest atoms' distances, Å": {"Mo": [1.94, 1.94, 2.29, 2.36, 2.36], "Si": [2.23, 2.23]}, "guest's Bader charge, e": -0.91, "guest's Bader volume, Å³": 8.5, "quanta of the guest's vibrations, meV": [42, 59, 125], "relaxation volume, Å³": 10.2, "strain energy of the fixed cell, eV": 0.05, "atoms around the guest (x y z from it, Å)": "Mo 0.95 -0.62 -1.58; Mo -0.62 0.95 1.58; Si -1.70 0.76 -1.24; Si 0.76 -1.70 1.24; Mo -1.62 -1.62 0.00; Mo 0.73 1.91 -1.19; Mo 1.91 0.73 1.19; Mo 0.78 -2.99 -1.27; Mo -2.99 0.78 1.27; Mo -1.71 -1.68 2.47; Mo -1.68 -1.71 -2.47"}}]}, "at the Mo vacancy": {"lone vacancy's formation energy, eV": {"r²SCAN": 2.24, "r²SCAN+rVV10": 2.35, "PBEsol": 2.36, "RPBE": 2.07}, "solution energy, with the making of the vacancy, eV": {"from α-rhombohedral B": {"static": {"r²SCAN": 2.36, "r²SCAN+rVV10": 2.38, "PBEsol": 2.26, "RPBE": 2.15}}, "from B₂H₆, leaving H₂": {"static": {"r²SCAN": 2.48, "r²SCAN+rVV10": 2.41, "PBEsol": 2.32, "RPBE": 2.29}, "with zero-point energies": {"r²SCAN": 2.11, "r²SCAN+rVV10": 2.04, "PBEsol": 1.95, "RPBE": 1.93}}}, "binding energy, eV": {"static": {"r²SCAN": 3.33, "r²SCAN+rVV10": 3.46, "PBEsol": 3.5, "RPBE": 3.07}, "with zero-point energies": {"r²SCAN": 3.37, "r²SCAN+rVV10": 3.51, "PBEsol": 3.55, "RPBE": 3.12}}, "agreement": "r²SCAN, r²SCAN+rVV10, PBEsol and RPBE put the static binding energy from 3.07 to 3.50 eV, a spread of 13% of r²SCAN's value.", "log₁₀ of the vacancies per host atom that would trap half of the guests": {"100 °C": {"r²SCAN": -46.0, "r²SCAN+rVV10": -47.7, "PBEsol": -48.1, "RPBE": -42.5}, "400 °C": {"r²SCAN": -25.7, "r²SCAN+rVV10": -26.7, "PBEsol": -26.9, "RPBE": -23.8}, "800 °C": {"r²SCAN": -16.3, "r²SCAN+rVV10": -16.9, "PBEsol": -17.0, "RPBE": -15.1}}, "in r²SCAN": {"form": "The guest lies 0.88 Å from the nearest site, which is one of Mo. Site with no atom of its own within 0.7 Å: Mo (0.9 Å from the guest).", "guest's nearest atoms' distances, Å": {"Si": [2.27, 2.27], "Mo": [2.3, 2.3, 2.33, 2.33, 2.84, 2.84]}, "guest's Bader charge, e": -0.8, "guest's Bader volume, Å³": 10.6, "quanta of the guest's vibrations, meV": [21, 54, 57], "relaxation volume, Å³": -4.9, "strain energy of the fixed cell, eV": 0.01, "atoms around the guest (x y z from it, Å)": "Si -1.21 -0.63 1.82; Si 1.21 1.82 -0.63; Mo 1.20 0.63 1.86; Mo -1.20 1.86 0.63; Mo -2.16 -0.63 -0.63; Mo 2.16 -0.63 -0.63; Mo 1.20 -1.85 1.80; Mo -1.20 1.80 -1.85; Si -1.18 -0.64 -3.06; Si 1.18 -3.06 -0.64; Mo -1.23 -3.11 0.60; Mo 1.23 0.60 -3.11"}}, "at the Si vacancy": {"lone vacancy's formation energy, eV": {"r²SCAN": 3.72, "r²SCAN+rVV10": 3.86, "PBEsol": 3.92, "RPBE": 3.5}, "solution energy, with the making of the vacancy, eV": {"from α-rhombohedral B": {"static": {"r²SCAN": 1.9, "r²SCAN+rVV10": 1.92, "PBEsol": 1.97, "RPBE": 1.84}}, "from B₂H₆, leaving H₂": {"static": {"r²SCAN": 2.03, "r²SCAN+rVV10": 1.96, "PBEsol": 2.02, "RPBE": 1.98}, "with zero-point energies": {"r²SCAN": 1.63, "r²SCAN+rVV10": 1.56, "PBEsol": 1.64, "RPBE": 1.6}}}, "binding energy, eV": {"static": {"r²SCAN": 5.25, "r²SCAN+rVV10": 5.42, "PBEsol": 5.35, "RPBE": 4.82}, "with zero-point energies": {"r²SCAN": 5.32, "r²SCAN+rVV10": 5.49, "PBEsol": 5.42, "RPBE": 4.89}}, "agreement": "r²SCAN, r²SCAN+rVV10, PBEsol and RPBE put the static binding energy from 4.82 to 5.42 eV, a spread of 11% of r²SCAN's value.", "log₁₀ of the vacancies per host atom that would trap half of the guests": {"100 °C": {"r²SCAN": -71.8, "r²SCAN+rVV10": -74.1, "PBEsol": -72.9, "RPBE": -65.9}, "400 °C": {"r²SCAN": -39.9, "r²SCAN+rVV10": -41.2, "PBEsol": -40.5, "RPBE": -36.7}, "800 °C": {"r²SCAN": -25.2, "r²SCAN+rVV10": -25.9, "PBEsol": -25.5, "RPBE": -23.1}}, "in r²SCAN": {"form": "The guest is on a site of Si, 0.0 Å from its centre.", "guest's nearest atoms' distances, Å": {"Mo": [2.69, 2.69, 2.69, 2.69, 2.69, 2.69, 2.69, 2.69, 2.69, 2.69, 2.69, 2.69]}, "guest's Bader charge, e": -0.84, "guest's Bader volume, Å³": 11.7, "quanta of the guest's vibrations, meV": [30, 30, 30], "relaxation volume, Å³": -5.1, "strain energy of the fixed cell, eV": 0.01, "atoms around the guest (x y z from it, Å)": "Mo 1.21 0.00 2.40; Mo -2.40 1.21 0.00; Mo 0.00 -2.40 -1.21; Mo -2.40 -1.21 0.00; Mo -1.21 0.00 2.40; Mo 0.00 -2.40 1.21; Mo 0.00 2.40 -1.21; Mo 1.21 0.00 -2.40; Mo 2.40 1.21 0.00; Mo 0.00 2.40 1.21; Mo 2.40 -1.21 0.00; Mo -1.21 0.00 -2.40"}}}, "run_times": ["a perfect crystal, relaxed in r²SCAN in VASP, 5 runs (1 to 12 atoms): 74 to 553 s each on 32 vCPUs (AMD EPYC, Intel Xeon).", "a perfect crystal, relaxed in PBEsol in VASP, 4 runs (1 to 12 atoms): 35 to 209 s each on 32 vCPUs (AMD EPYC, Intel Xeon).", "a perfect crystal, relaxed in RPBE in VASP, 4 runs (1 to 12 atoms): 33 to 324 s each on 32 vCPUs (AMD EPYC, Intel Xeon).", "a perfect crystal, relaxed in r²SCAN+rVV10 in VASP, 4 runs (1 to 12 atoms): 50 to 400 s each on 32 vCPUs (AMD EPYC, Intel Xeon).", "a reference gas, relaxed in r²SCAN in VASP, with its vibrations, 2 runs (2 to 8 atoms): 197 to 926 s each on 16 vCPUs (AMD EPYC).", "a reference gas, relaxed in PBEsol in VASP, with its vibrations, 2 runs (2 to 8 atoms): 195 to 347 s each on 16 vCPUs (AMD EPYC).", "a reference gas, relaxed in RPBE in VASP, with its vibrations, 2 runs (2 to 8 atoms): 90 to 338 s each on 16 vCPUs (AMD EPYC).", "a reference gas, relaxed in r²SCAN+rVV10 in VASP, with its vibrations, 2 runs (2 to 8 atoms): 550 to 2,376 s each on 16 vCPUs (AMD EPYC).", "single points in r²SCAN and r²SCAN+rVV10 in VASP, with Bader charges by critic2, and r²SCAN's levels on the fine mesh, 9 runs (127 to 129 atoms): 4,302 to 12,492 s each on 32 vCPUs (AMD EPYC, Intel Xeon).", "a PBEsol single point in VASP, on the coarse mesh, 9 runs (127 to 129 atoms): 1,219 to 2,098 s each on 16 vCPUs (AMD EPYC, Intel Xeon).", "a RPBE single point in VASP, on the coarse mesh, 9 runs (127 to 129 atoms): 1,435 to 2,605 s each on 16 vCPUs (AMD EPYC, Intel Xeon).", "a search for forms and paths with the learned potential PET-MAD-S 1.6, which only proposes structures (129 atoms): 1,301 s on 8 vCPUs (AMD EPYC).", "a search for forms and paths with the learned potential PET-OMat-S 1.0, which only proposes structures (129 atoms): 887 s on 8 vCPUs (AMD EPYC).", "the choice of the next runs, with any further paths from the learned potential PET-MAD-S 1.6, 3 runs: 2 s each on 4 vCPUs (AMD EPYC, Intel Xeon).", "a r²SCAN single point in VASP, to screen a proposed structure, 15 runs (127 to 129 atoms): 848 to 2,439 s each on 16 vCPUs (AMD EPYC, Intel Xeon).", "a r²SCAN relaxation in VASP, with the guest's force constants, 5 runs (128 to 129 atoms): 3,476 to 5,286 s each on 32 vCPUs (AMD EPYC).", "a r²SCAN search for a saddle in VASP, with the guest's force constants and a descent to its ends, 2 runs (129 atoms): 4,959 to 6,519 s each on 32 vCPUs (AMD EPYC, Intel Xeon).", "PBEsol single points in VASP, with and without spin, 4 runs (128 to 129 atoms): 2,765 to 3,829 s each on 16 vCPUs (AMD EPYC).", "a search for single sites' forms with the learned potential PET-MAD-S 1.6, which only proposes structures, 2 runs (127 atoms): 333 to 623 s each on 4 vCPUs (AMD EPYC).", "a search for single sites' forms with the learned potential PET-OMat-S 1.0, which only proposes structures, 2 runs (127 atoms): 167 to 230 s each on 4 vCPUs (AMD EPYC).", "a r²SCAN relaxation in VASP, 2 runs (127 atoms): 2,171 to 2,423 s each on 32 vCPUs (AMD EPYC).", "a search for the guest's forms at a vacancy with the learned potential PET-MAD-S 1.6, which only proposes structures, 4 runs (128 atoms): 134 to 703 s each on 8 vCPUs (AMD EPYC, Intel Xeon).", "a search for the guest's forms at a vacancy with the learned potential PET-OMat-S 1.0, which only proposes structures, 2 runs (128 atoms): 100 to 126 s each on 8 vCPUs (Intel Xeon)."]}